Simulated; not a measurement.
{"material": "Pnma HfSi(001) on P6₃mc CdSe(11-20)", "family": "metals on semiconductors and insulators", "design": {"substrate": "CdSe", "film": "HfSi", "fit": 1}, "method": "One abrupt interface between two stoichiometric slabs in vacuum, at 0 K, with the film strained to the substrate. Each crystal was relaxed beforehand in r²SCAN+rVV10 in VASP. The learned potential PET-MAD ranked its faces and endings, and with D3 chose the arrangement, and but for a ferromagnet set the film's thinning and inner displacements and each slab's far face, which DFT holds as they are. r²SCAN+rVV10 in our DFT code (PAW, 480 eV, dipole correction) relaxed up to 6 Å on each side of the interface, and the same atoms of each slab alone, for up to three pairs of endings. The values are those of the pair with the highest work of separation less what its two cuts cost in the potential. Band edges are those of the unstrained bulk crystals in HSE06, plus any spin–orbit shift from r²SCAN in VASP, lined up by the atoms' potentials in each slab's middle, and followed to the interface along any field there.", "check_against_measurements": {"summary": "The barriers were compared with published measurements on 249 pairs, whatever face was measured and with a pair's two barriers related by its measured gap, and were 0.45 eV off for electrons and 0.53 for holes (root mean square), with the largest misses on wide gaps. Their differences between two substrates under one metal beat predicting none, though for electrons only narrowly without the gaps of over 5 eV, but those between two metals on one substrate didn't: they were 0.44 eV off against 0.38, though 70% of those measured at 0.2 eV or more had the right sign. The works were compared with those of 62 pairs, mostly from liquid drops on ceramics or glass and then raised by 28% (the median by which the solid metals' calculated surface energies exceed their liquids' measured surface tensions), and were 0.76 J/m² too high on average, most of all on nitrides, SiC and diamond, and their differences were worse than predicting none (1.04 against 0.54 J/m²). The dipole is unchecked. Where two metals' barriers were calculated to differ by 0.65 eV or more, the measured difference was typically a third of that, so a ranking of metals is the calculation's, and may not hold in real contacts. The 25 electron barriers that were calculated at 0.6 eV or less, with 1.5 eV or more for holes, were 0.5 eV too low on average. About a fifth of the library was added after this comparison: most of its magnets, ordered alloys and semimetals, every crystal of over 24 atoms, and those with Pr, Nd or a noble gas. Eleven electron barriers with those metals, seven of them Cr's, were then 0.77 eV off, or 0.43 without Cr on BN, which was 2.2 eV too low. Three more were stopped unfinished.", "properties": {"electron barrier": {"bar": "missed, with an error in a change of substrate of 0.63 eV, against a bar of 0.40 and 1.31 for predicting no change", "least_change_taken_as_resolved": "0.65 eV"}, "hole barrier": {"bar": "missed, with an error in a change of substrate of 0.80 eV, against a bar of 0.40 and 1.71 for predicting no change", "least_change_taken_as_resolved": "0.8 eV"}}, "failed": {"a barrier's change between two metals on one substrate": "an error of 0.44 eV, against a bar of 0.40 and 0.38 for predicting no change", "work of separation": "an error in a change of 1.04 J/m², against a bar of 0.45 and 0.54 for predicting no change"}}, "known_limit": "Against measurements of liquid metals on crystals with a gap, this method's works of separation did worse than predicting no change. They are those of ideal, clean faces, and can be many times the measured ones, above all on diamond, SiC and nitrides.", "warnings": ["Nothing tests whether the two crystals would react, or whether this interface could be grown. Other faces, endings or oxygen contents can give very different values."], "caution": "Some of these results are doubtful; see the notes after them.", "substrate": {"formula": "CdSe", "space_group": "P6_3mc", "lattice_lengths_A": [4.328, 4.328, 7.049], "face": "(11-20)", "cells_in_the_ending": 1, "outer_planes_before_relaxing": "Cd₂Se₂, Cd₂Se₂ at 2.2 Å", "hse06_gap_eV": 1.46, "spin_orbit_coupling_included": true, "bare_ionisation_energy_eV": 6.15, "bare_electron_affinity_eV": 4.69}, "film": {"formula": "HfSi", "space_group": "Pnma", "lattice_lengths_A": [6.853, 3.761, 5.218], "face": "(001)", "cells_in_the_ending": 1, "outer_planes_before_relaxing": "HfSi, HfSi at 1.3 Å, HfSi at 2.6 Å", "bare_work_function_eV": 3.9}, "fit": "2 cells of HfSi(001) on 1 of CdSe(11-20), with [100] along [0001], in 52.8 Å² and 84 atoms; the film is strained by +2.9% and −0.3% in the plane and −0.5% along its normal", "values": {"electron_barrier_eV": -0.19, "hole_barrier_eV": 1.65, "work_of_separation_J_per_m2": 1.14, "shortest_distance_across_A": 2.62, "interface_dipole_eV": -0.6}, "standard_errors": {"electron_barrier_eV": 0.2, "hole_barrier_eV": 0.2}, "definitions": {"electron_barrier_eV": "The substrate's conduction edge less the Fermi level.", "hole_barrier_eV": "The Fermi level less the substrate's valence edge.", "work_of_separation_J_per_m2": "The energy to part the interface into two relaxed slabs, with the film still strained.", "shortest_distance_across_A": "The shortest distance between an atom of the substrate and one of the film.", "interface_dipole_eV": "How far joining raises the film's levels against the substrate's, from where a common vacuum level puts them.", "standard_errors": "Rough allowances for tied endings, a field in a slab or charge in r²SCAN's bands. They aren't statistical, and leave out the method's own error."}, "search": ["the learned potential PET-MAD, with D3's dispersion, relaxed 32 placings, and has a work of separation of 1.28 J/m² for this one", "CdSe ends, before relaxing and in one cell of its face, in Cd₂Se₂, Cd₂Se₂ at 2.2 Å", "HfSi ends, before relaxing and in one cell of its face, in HfSi, HfSi at 1.3 Å, HfSi at 2.6 Å"], "other_endings": [], "bonding": "shortest distance across 2.62 Å (Hf–Se, the film's atom first); contacts within 1.17 times their covalent radii and 0.7 Å of both atoms' shortest: Hf–Se 5.7 per nm² at 2.62–2.89 Å, Si–Cd 3.8 per nm² at 2.70–2.76 Å, Hf–Cd 5.7 per nm² at 2.96–3.21 Å", "structure": {"cell_A": [[7.049, 0.0, 0.0], [0.0, 7.497, 0.0], [0.0, 0.0, 50.4]], "symbols": "Cd Cd Se Se Cd Cd Se Se Cd Cd Se Se Cd Cd Se Se Cd Cd Se Se Cd Cd Se Se Cd Cd Se Se Cd Cd Se Se Cd Cd Se Se Cd Cd Se Se Cd Cd Se Se Hf Si Si Hf Hf Si Si Hf Hf Si Si Hf Hf Si Si Hf Hf Si Si Hf Hf Si Si Hf Hf Si Si Hf Hf Si Si Hf Hf Si Si Hf Hf Si Si Hf", "substrate_atoms": 44, "positions_from_the_learned_potential_A": [[6.67, 4.56, 8.21], [3.14, 2.93, 8.21], [4.26, 5.13, 7.52], [0.74, 2.36, 7.52], [7.03, 1.24, 9.76], [3.5, 6.25, 9.76], [4.35, 1.27, 9.85], [0.82, 6.22, 9.85], [7.02, 4.98, 12.03], [3.49, 2.51, 12.03], [4.36, 5.01, 11.97], [0.84, 2.48, 11.97], [7.05, 1.25, 14.15], [3.52, 6.25, 14.15], [4.39, 1.25, 14.15], [0.87, 6.25, 14.15], [7.05, 5.0, 16.32], [3.52, 2.5, 16.32], [4.39, 5.0, 16.32], [0.87, 2.5, 16.32], [7.05, 1.25, 18.48], [3.52, 6.25, 18.48], [4.39, 1.25, 18.48], [0.87, 6.25, 18.48], [7.05, 5.0, 20.65], [3.52, 2.5, 20.65], [4.39, 5.0, 20.65], [0.87, 2.5, 20.65], [7.05, 1.25, 22.81], [3.52, 6.25, 22.81], [4.39, 1.25, 22.81], [0.87, 6.25, 22.81], [0.05, 4.94, 24.96], [3.4, 2.62, 24.79], [4.45, 5.02, 24.93], [0.8, 2.4, 25.11], [6.98, 1.02, 27.25], [3.56, 6.41, 26.98], [4.34, 1.4, 26.94], [1.0, 6.09, 27.19], [0.69, 5.16, 29.68], [3.89, 2.85, 29.0], [5.04, 5.21, 28.84], [6.52, 1.34, 29.91], [0.61, 1.22, 42.78], [5.83, 3.09, 42.88], [2.37, 3.09, 41.86], [4.37, 1.22, 41.66], [6.86, 3.09, 40.32], [1.79, 1.22, 40.3], [5.29, 1.22, 39.12], [3.32, 3.09, 39.07], [0.8, 1.22, 37.77], [5.88, 3.09, 37.68], [2.35, 3.09, 36.55], [4.33, 1.22, 36.46], [6.85, 3.09, 35.17], [1.76, 1.22, 35.06], [5.33, 1.22, 33.93], [3.34, 3.08, 33.88], [0.8, 1.23, 32.41], [5.88, 3.15, 32.51], [2.37, 3.09, 31.28], [4.3, 1.14, 31.39], [0.61, 4.96, 42.78], [5.83, 6.84, 42.88], [2.37, 6.84, 41.86], [4.37, 4.96, 41.66], [6.86, 6.84, 40.32], [1.79, 4.96, 40.3], [5.29, 4.96, 39.12], [3.32, 6.84, 39.07], [0.8, 4.97, 37.77], [5.88, 6.84, 37.68], [2.35, 6.84, 36.55], [4.33, 4.97, 36.46], [6.85, 6.84, 35.18], [1.77, 4.96, 35.1], [5.31, 4.96, 33.98], [3.34, 6.84, 33.92], [0.89, 4.96, 32.58], [5.91, 6.78, 32.55], [2.35, 6.84, 31.34], [4.27, 5.02, 31.31]], "relaxed_positions_A": [[6.67, 4.56, 8.21], [3.14, 2.93, 8.21], [4.26, 5.13, 7.52], [0.74, 2.36, 7.52], [7.03, 1.24, 9.76], [3.5, 6.25, 9.76], [4.35, 1.27, 9.85], [0.82, 6.22, 9.85], [7.02, 4.98, 12.03], [3.49, 2.51, 12.03], [4.36, 5.01, 11.97], [0.84, 2.48, 11.97], [7.05, 1.25, 14.15], [3.52, 6.25, 14.15], [4.39, 1.25, 14.15], [0.87, 6.25, 14.15], [7.05, 5.0, 16.32], [3.52, 2.5, 16.32], [4.39, 5.0, 16.32], [0.87, 2.5, 16.32], [7.05, 1.25, 18.48], [3.52, 6.25, 18.48], [4.39, 1.25, 18.48], [0.87, 6.25, 18.48], [7.05, 5.0, 20.65], [3.52, 2.5, 20.65], [4.39, 5.0, 20.65], [0.87, 2.5, 20.65], [7.05, 1.25, 22.81], [3.52, 6.25, 22.81], [4.39, 1.25, 22.81], [0.87, 6.25, 22.81], [0.02, 4.98, 24.99], [3.41, 2.62, 24.82], [4.42, 5.03, 24.92], [0.79, 2.46, 25.07], [6.98, 1.13, 27.23], [3.51, 6.38, 27.01], [4.33, 1.36, 26.93], [0.94, 6.17, 27.17], [0.38, 5.83, 29.83], [3.81, 2.73, 29.06], [4.96, 5.07, 28.8], [6.63, 1.15, 29.93], [0.71, 1.15, 42.85], [5.93, 3.02, 42.96], [2.48, 3.02, 41.94], [4.48, 1.15, 41.73], [6.97, 3.02, 40.4], [1.9, 1.15, 40.37], [5.4, 1.15, 39.2], [3.43, 3.02, 39.15], [0.91, 1.15, 37.84], [5.98, 3.02, 37.76], [2.46, 3.02, 36.62], [4.43, 1.15, 36.54], [6.92, 3.02, 35.23], [1.83, 1.15, 35.09], [5.41, 1.15, 34.01], [3.44, 3.01, 33.96], [0.88, 1.17, 32.51], [5.95, 3.08, 32.55], [2.44, 3.0, 31.36], [4.39, 1.09, 31.46], [0.71, 4.9, 42.85], [5.93, 6.77, 42.96], [2.48, 6.77, 41.94], [4.48, 4.9, 41.73], [6.97, 6.77, 40.4], [1.9, 4.9, 40.37], [5.4, 4.9, 39.2], [3.43, 6.77, 39.15], [0.91, 4.9, 37.84], [5.98, 6.77, 37.76], [2.46, 6.77, 36.62], [4.43, 4.9, 36.54], [6.92, 6.77, 35.23], [1.84, 4.89, 35.13], [5.38, 4.89, 34.04], [3.43, 6.77, 33.96], [0.96, 4.87, 32.62], [5.98, 6.71, 32.56], [2.46, 6.77, 31.38], [4.35, 4.92, 31.34]], "largest_force_eV_per_A": 0.041}, "notes_on_the_results": {"warnings": ["The Fermi level has reached r²SCAN's own conduction band, whose carriers hold it back, so the barriers are less sure. The edges are read just behind the relaxed atoms.", "A negative barrier's size isn't reliable, since the edges were corrected after the charge had settled, and the k-mesh misses the band's extremum. It means that there is little or no barrier, and that the other is about the gap.", "The interface has rearranged, moving an atom of Se in CdSe by 2.0 Å. The work includes that, and another search could end elsewhere."]}, "run_times": ["structure search with the learned potential PET-MAD and D3 (84 atoms): 197 s on 16 vCPUs (AMD EPYC).", "r²SCAN+rVV10 potentials and edges of a bulk crystal in our DFT code (4 atoms): 6 s on 16 vCPUs (AMD EPYC).", "HSE06 band edges of a bulk crystal in our DFT code (4 atoms): 26 s on 16 vCPUs (Intel Xeon).", "r²SCAN+rVV10 relaxation of a slab in our DFT code, 3 runs (40 to 84 atoms): 48 to 295 s each on 16 vCPUs (AMD EPYC, Intel Xeon).", "r²SCAN+rVV10 single point of a slab in our DFT code, 3 runs (40 to 84 atoms): 27 to 333 s each on 16 vCPUs (AMD EPYC)."]}